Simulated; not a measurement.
{"property": "how strain changes a point defect's energies", "host": "silicon", "formula": "Si", "defect": "Al on a site of Si", "symbol": "Al_Si", "method": "Plane-wave PAW DFT, in a supercell of 256 sites with one k-point away from Γ, Gaussian smearing of 0.01 eV and no symmetry, at 0 K and without vibrations, dispersion or spin–orbit coupling. Each charge starts from its own lowest site, structure and spin, which a search of many sites, rebonded shapes and random moves had found in r²SCAN and HSE06, without strain and with an older build. HSE06 relaxed the atoms to 0.005 eV/Å without strain, and to 0.01 at each strain of the series. DD-r²SCAN and r²SCAN each moved the atoms again, without strain. Each method has its own lattice and elastic constants, and its cutoff's middle is 390 eV in HSE06, 450 eV in DD-r²SCAN and 450 eV in r²SCAN. DD-r²SCAN is a dielectric-dependent global hybrid on r²SCAN, whose 8.5% of exact exchange is the inverse of r²SCAN's optical permittivity. G₀W₀ gives only the slope of the host's gap, on r²SCAN's orbitals and lattice and among 6×6×6 k-points, and warned that its gap or screening isn't converged. Each relaxed cell was searched for lower electronic states. A strained one starts from the unstrained structure and magnetic order, so another form may come lower under strain. Dipoles come from the stress less the perfect supercell's, averaged over the defect's own symmetry. Charged formation energies have Kumagai and Oba's correction, with r²SCAN's static permittivity and its slope in the strain. Their dipoles take the band edge's own slope, in place of the program's estimated offset.", "known_error": "Against measurements, and as a share of their mean size, HSE06 missed the volumes of 12 dopants in Si, Ge, GaAs and diamond by 20% on average, the pressure shifts of 16 levels in Si, Ge, GaAs and InP by 19%, and the traceless dipoles of 6 defects in Si and diamond by 26%, with every clear sign right. Most of those levels' shifts are largely the band's own. No other host was checked, and so no oxide or nitride.", "definitions": "Strain and stress are positive in tension. The conventional cell's a lies along x and its b in the plane of x and y, and tensors are listed as xx, yy, zz, yz, xz and xy. The elastic dipole is minus the formation energy's slope in the strain, with the atoms' chemical potentials fixed. The relaxation volume is that energy's slope in the pressure, where 1 Å³ is 6.24 meV/GPa. It's the crystal's change of volume at a fixed number of sites. An atom's listed neighbours are only its nearest, and may leave out bonds that are over about a tenth longer. A charged defect's values depend on where its electrons go, and have the Fermi level tied to the valence band's top unless they name the conduction band. Where a strain splits either edge, dipoles and slopes take its mean, while the series takes the highest valence state and the lowest conduction one. Under biaxial strain the crystal is a film on the named plane with a free face, and under uniaxial stress a bar along the named direction with free sides, both by linear elasticity.", "notes": [], "host_crystal": {"space_group": "Fd-3m", "a_b_c_Å": {"HSE06": [5.439, 5.439, 5.439], "DD-r²SCAN": [5.438, 5.438, 5.438], "r²SCAN": [5.444, 5.444, 5.444]}, "volume_per_atom_Å3": {"HSE06": 20.11, "DD-r²SCAN": 20.1, "r²SCAN": 20.17}, "bulk_modulus_GPa": {"HSE06": 98, "DD-r²SCAN": 99, "r²SCAN": 97}, "elastic_constants_in_HSE06_GPa": {"C11": 169, "C12": 63, "C44": 81}, "band_gap_eV": {"HSE06": 1.14, "DD-r²SCAN": 1.13, "r²SCAN": 0.77}, "gap_under_pressure_meV_per_GPa": {"HSE06": -17.8, "DD-r²SCAN": -17.0, "r²SCAN": -17.7, "G₀W₀": -15.4}, "dipole_to_add_per_unit_charge_for_the_conduction_band_in_HSE06_eV": [-1.7, -1.7, -1.7, 0.0, 0.0, 0.0]}, "states": [{"charge": -1, "net_spin_μB": 0, "structure_in_HSE06": {"point_group_within_0.04_Å": "-43m", "in_words": "One Al has 4 Si at 2.41 Å, and lies on a site of Si, which in the perfect crystal has 4 neighbours at a mean 2.35 Å.", "nearest_atoms_Å": ["Al 0.00 0.00 0.00", "Si -1.39 1.39 -1.39", "Si -1.39 -1.39 1.39", "Si 1.39 1.39 1.39", "Si 1.39 -1.39 -1.39"]}, "Bader_charges_and_volumes_in_HSE06": "Al +1.95 e and 7.6 Å³", "elastic_dipole_eV": {"HSE06": [3.3, 3.3, 3.3, 0.0, 0.0, 0.0], "DD-r²SCAN": [3.3, 3.3, 3.3, 0.0, 0.0, 0.0], "r²SCAN": [3.2, 3.2, 3.2, 0.0, 0.0, 0.0]}, "relaxation_volume_Å3": {"HSE06": 5.4, "DD-r²SCAN": 5.4, "r²SCAN": 5.4}, "relaxation_volume_with_the_Fermi_level_at_the_conduction_band_Å3": {"HSE06": 8.3, "DD-r²SCAN": 8.1, "r²SCAN": 8.2}, "slopes_of_the_formation_energy": {"meV_per_%_of_biaxial_strain": {"(0 0 1)": {"HSE06": -42, "DD-r²SCAN": -42, "r²SCAN": -41}}, "meV_per_%_of_strain_under_uniaxial_stress": {"[1 1 0]": {"HSE06": -20, "DD-r²SCAN": -20, "r²SCAN": -19}}}}], "agreement_of_the_methods": "Each of the defect's volumes and slopes has 3 methods. Of the 4 that aren't close to zero, they agree on every sign, and their range is a median 2% of the largest size.", "series_in_HSE06": {"hydrostatic_pressure": {"volume_change_%": [-1.5, 0.0, 1.5], "pressure_GPa": [1.52, 0.0, -1.42], "band_gap_eV": [1.109, 1.136, 1.162], "charge_-1": {"change_in_formation_energy_meV": [50, 0, -50], "mean_distance_from_Al_to_its_4_nearest_Si_Å": [2.402, 2.414, 2.426]}}, "biaxial_strain_on_(0 0 1)": {"strain_%": [-2.0, -1.0, 0.0, 1.0, 2.0], "stress_GPa": [-3.92, -1.9, 0.0, 1.8, 3.49], "volume_change_per_unit_strain": 1.26, "band_gap_eV": [0.89, 1.015, 1.136, 0.965, 0.799], "rise_of_the_valence_top_beyond_its_mean_slope_meV": [97, 46, 0, 86, 169], "what_spin–orbit_coupling_would_add_to_that_rise_meV": [0, 0, 0, -14, -16], "charge_-1": {"change_in_formation_energy_meV": [-17, -5, 0, -129, -257], "mean_distance_from_Al_to_its_4_nearest_Si_Å": [2.395, 2.404, 2.414, 2.424, 2.435]}}, "uniaxial_stress_along_[1 1 0]": {"strain_%": [-1.0, 0.0, 1.0], "stress_GPa": [-1.76, 0.0, 1.7], "volume_change_per_unit_strain": 0.59, "band_gap_eV": [1.027, 1.136, 1.048], "rise_of_the_valence_top_beyond_its_mean_slope_meV": [74, 0, 40], "what_spin–orbit_coupling_would_add_to_that_rise_meV": [-13, 0, -5], "charge_-1": {"change_in_formation_energy_meV": [-55, 0, -60], "mean_distance_from_Al_to_its_4_nearest_Si_Å": [2.41, 2.414, 2.419]}}}, "run_times": ["HSE06 relaxation and search for lower states of the perfect supercell, in the DFT code (256 atoms): 30 s on one H200.", "HSE06 relaxation and search for lower states, in the DFT code (256 atoms): 38 s on one H200.", "HSE06 relaxations and searches for lower states under strain of the perfect supercell, in the DFT code, 2 runs (256 atoms): 59 to 105 s each on one H100.", "HSE06 relaxations and searches for lower states under strain of the perfect supercell, in the DFT code (256 atoms): 61 s on one H200.", "HSE06 relaxations and searches for lower states under strain, in the DFT code (256 atoms): 211 s on one H200.", "DD-r²SCAN relaxation and search for lower states of the perfect supercell, in the DFT code (256 atoms): 47 s on one H200.", "DD-r²SCAN relaxation and search for lower states, in the DFT code (256 atoms): 55 s on one H200.", "r²SCAN relaxation and search for lower states of the perfect supercell, in the DFT code (256 atoms): 158 s on 16 vCPUs (AMD EPYC).", "r²SCAN relaxation and search for lower states, in the DFT code (256 atoms): 109 s on 16 vCPUs (AMD EPYC)."]}